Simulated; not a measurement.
{"series": "Adsorption of the methylchlorosilanes on a free sheet of graphene", "what_changes": "the number of Cl", "about": "These values are gathered from the members' own records, and the series may have further members that aren't given here. A pair of members is compared in the methods that have both. The methods disagree on it if two put it in opposite orders, each by more than any stated margin, and it's otherwise too close to tell if one is within that margin. Signs are counted likewise. A percentage is null where the mean size is within the margin. Agreement between methods doesn't show that they're right.", "quantities": [{"quantity": "adsorption energy, in eV", "methods_and_checks": ["Plane-wave PAW DFT, with one adsorbate in a periodic slab's cell. A learned potential proposed the poses, r²SCAN+rVV10 relaxed the best, and the other functionals took its lowest structure, which they relaxed again on metals and left as it was elsewhere, so another form may be lower in them. Each value is for the lowest structure found in which the adsorbate stays whole, counted from the clean slab and the free adsorbate, and is negative for binding. A member that reacted in every start, or in effect in its lowest structure, is missing. Reactions weren't searched for and no barrier was calculated, so a member with no remark on a lower product may be only metastable too. Members can also differ in their cell, as each one's coverage shows, and unlike surfaces in their slab's thickness and in how fully they're ended."], "members": [{"member": "SiMe4", "note": "0.8 per nm²; no bond to the surface; its class is unchecked against measurements", "r²SCAN+rVV10": -0.33, "rev-vdW-DF2": -0.33, "RPBE-D3": -0.36}, {"member": "SiMe3Cl", "note": "0.8 per nm²; no bond to the surface; its class is unchecked against measurements", "r²SCAN+rVV10": -0.36, "rev-vdW-DF2": -0.36, "RPBE-D3": -0.37}, {"member": "SiCl4", "note": "0.8 per nm²; no bond to the surface; its class is unchecked against measurements", "r²SCAN+rVV10": -0.38, "rev-vdW-DF2": -0.37, "RPBE-D3": -0.36}], "agreement": {"margin": 0.05, "all methods": {"on_each_member's_sign": {"agree": 3, "disagree": 0}, "on_each_pair's_order": {"agree": 0, "disagree": 0, "too_close_to_tell": 3}}, "rev-vdW-DF2 against r²SCAN+rVV10": {"on_each_member's_sign": {"agree": 3, "disagree": 0}, "on_each_pair's_order": {"agree": 0, "disagree": 0, "too_close_to_tell": 3}, "mean_difference": 0.00333, "mean_absolute_difference_as_percent_of_the_mean_size": 0.9, "mean_absolute_difference_in_changes_between_members_as_percent_of_their_mean_size": null}, "RPBE-D3 against r²SCAN+rVV10": {"on_each_member's_sign": {"agree": 3, "disagree": 0}, "on_each_pair's_order": {"agree": 0, "disagree": 0, "too_close_to_tell": 3}, "mean_difference": -0.00667, "mean_absolute_difference_as_percent_of_the_mean_size": 5.6, "mean_absolute_difference_in_changes_between_members_as_percent_of_their_mean_size": null}}}]}